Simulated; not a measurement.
{"material": "Pnma NiGe(101) on P2₁2₁2₁ GeF₂(100)", "family": "metals on semiconductors and insulators", "design": {"substrate": "GeF2", "film": "NiGe", "fit": 1}, "method": "One abrupt interface between two stoichiometric slabs in vacuum, at 0 K, with the film strained to the substrate. Indices are on the axes of each space group's standard setting. Each crystal was relaxed beforehand in r²SCAN+rVV10 in VASP. The learned potential PET-MAD ranked its faces and endings, and with D3 chose the arrangement, and but for magnetic metals and some other magnets set the film's thinning and inner displacements and each slab's far face, which DFT holds as they are. r²SCAN+rVV10 in our DFT code (PAW, 480 eV, dipole correction) relaxed up to 6 Å on each side of the interface, and the same atoms of each slab alone, for up to three pairs of endings. The values are those of the pair with the highest work of separation less the cost of its two cuts, which is the potential's less what the bare slabs gain in DFT. Band edges are those of the unstrained bulk crystals in HSE06, plus any spin–orbit shift from r²SCAN in VASP, lined up by the atoms' potentials in each slab's middle, and followed to the interface along any field there.", "check_against_measurements": {"summary": "The barriers were compared with published measurements on 249 pairs, whatever face was measured and with a pair's two barriers related by its measured gap, and were 0.45 eV off for electrons and 0.53 for holes (root mean square), with the largest misses on wide gaps. Their differences between two substrates under one metal beat predicting none, though for electrons only narrowly without the gaps of over 5 eV, but those between two metals on one substrate didn't: they were 0.44 eV off against 0.38, though 70% of those measured at 0.2 eV or more had the right sign. The works were compared with those of 62 pairs, mostly from liquid drops on ceramics or glass and then raised by 28% (the median by which the solid metals' calculated surface energies exceed their liquids' measured surface tensions), and were 0.76 J/m² too high on average, most of all on nitrides, SiC and diamond, and their differences were worse than predicting none (1.04 against 0.54 J/m²). The dipole is unchecked. Where two metals' barriers were calculated to differ by 0.65 eV or more, the measured difference was typically a third of that, so a ranking of metals is the calculation's, and may not hold in real contacts. The 25 electron barriers that were calculated at 0.6 eV or less, with 1.5 eV or more for holes, were 0.5 eV too low on average. About a fifth of the library was added after this comparison: most of its magnets, ordered alloys and semimetals, every crystal of over 24 atoms, and those with Pr, Nd or a noble gas. Eleven electron barriers with those metals, seven of them Cr's, were then 0.77 eV off, or 0.43 without Cr on BN, which was 2.2 eV too low. Three more were stopped unfinished.", "properties": {"electron barrier": {"bar": "missed, with an error in a change of substrate of 0.63 eV, against a bar of 0.40 and 1.31 for predicting no change", "least_change_taken_as_resolved": "0.65 eV"}, "hole barrier": {"bar": "missed, with an error in a change of substrate of 0.80 eV, against a bar of 0.40 and 1.71 for predicting no change", "least_change_taken_as_resolved": "0.8 eV"}}, "failed": {"a barrier's change between two metals on one substrate": "an error of 0.44 eV, against a bar of 0.40 and 0.38 for predicting no change", "work of separation": "an error in a change of 1.04 J/m², against a bar of 0.45 and 0.54 for predicting no change"}}, "known_limit": "Against measurements of liquid metals on crystals with a gap, this method's works of separation did worse than predicting no change. They are those of ideal, clean faces, and can be many times the measured ones, above all on diamond, SiC and nitrides.", "warnings": ["Nothing tests how far the two crystals would react in time, or whether this interface could be grown. Other faces, endings or oxygen contents can give very different values."], "substrate": {"formula": "GeF2", "space_group": "P2_12_12_1", "lattice_lengths_A": [4.41, 5.09, 7.952], "face": "(100)", "cells_in_the_ending": 1, "outer_planes_before_relaxing": "Ge, F₂ at 0.9 Å, F₂ at 1.4 Å, Ge₂ at 2.2 Å", "on_the_relaxed_bare_face": "each element's outermost atom lies at a depth of 0.0 Å for Ge and 0.6 Å for F", "hse06_gap_eV": 5.14, "r2scan_rvv10_gap_without_spin_orbit_coupling_eV": 4.42, "spin_orbit_coupling_included": true, "bare_ionisation_energy_eV": 6.99, "bare_electron_affinity_eV": 1.85}, "film": {"formula": "NiGe", "space_group": "Pnma", "lattice_lengths_A": [5.315, 3.426, 5.777], "face": "(101)", "cells_in_the_ending": 1, "outer_planes_before_relaxing": "Ni₂Ge, Ge at 0.8 Å, Ge at 1.6 Å, Ni₂Ge at 2.4 Å", "on_the_relaxed_bare_face": "each element's outermost atom lies at a depth of 0.0 Å for Ge and 0.1 Å for Ni", "note": "The lattice lengths are the unstrained crystal's, and the bare levels the strained film's.", "bare_work_function_eV": 4.74}, "fit": "3 cells of NiGe(101) on 2 of GeF₂(100), with [10-1] along [001], in 81.0 Å² and 180 atoms; the film is strained by +1.3% and −0.9% in the plane and +0.4% along its normal", "values": {"electron_barrier_eV": 2.9, "hole_barrier_eV": 2.24, "work_of_separation_J_per_m2": 0.83, "shortest_distance_across_A": 2.1, "interface_dipole_eV": -0.01}, "standard_errors": {}, "definitions": {"electron_barrier_eV": "The substrate's conduction edge less the Fermi level.", "hole_barrier_eV": "The Fermi level less the substrate's valence edge.", "work_of_separation_J_per_m2": "The energy to part the interface into two relaxed slabs, with the film still strained.", "shortest_distance_across_A": "The shortest distance between an atom of the substrate and one of the film.", "interface_dipole_eV": "How far joining raises the film's levels against the substrate's, from where a common vacuum level puts them."}, "search": ["the learned potential PET-MAD, with D3's dispersion, relaxed 32 placings of 2 pairs of endings, and has a work of separation of 0.83 J/m² for this one", "GeF₂ ends, before relaxing and in one cell of its face, in Ge, F₂ at 0.9 Å, F₂ at 1.4 Å, Ge₂ at 2.2 Å", "NiGe ends, before relaxing and in one cell of its face, in Ni₂Ge, Ge at 0.8 Å, Ge at 1.6 Å, Ni₂Ge at 2.4 Å"], "other_endings": ["in the same DFT with NiGe ending in Ge, Ni₂Ge at 0.8 Å, Ni₂Ge at 2.3 Å, which ranks 0.14 J/m² behind: electron barrier 2.86 eV, hole barrier 2.28 eV, dipole +0.09 eV and work of separation 0.59 J/m², with a bare work function of 4.80 eV for NiGe and Ni–Ge nearest across (its joined cell's furthest atom, of F, moved 0.72 Å; less sure, for a rearranged bare slab)"], "bonding": "shortest distance across 2.10 Å (Ni–F, the film's atom first); contacts within 1.17 times their covalent radii and 0.7 Å of both atoms' shortest: Ni–F 1.2 per nm² at 2.10 Å, Ni–Ge 3.7 per nm² at 2.19–2.29 Å", "structure": {"cell_A": [[0.0, 7.952, 0.0], [-10.181, 0.0, 0.0], [0.0, 0.0, 46.08]], "symbols": "Ge F F F F Ge Ge F F F F Ge Ge F F F F Ge Ge F F F F Ge Ge F F F F Ge Ge F F F F Ge Ge F F F F Ge Ge F F F F Ge Ge F F F F Ge Ge F F F F Ge Ge F F F F Ge Ge F F F F Ge Ge F F F F Ge Ge F F F F Ge Ge F F F F Ge Ge F F F F Ge Ge F F F F Ge Ge F F F F Ge Ni Ni Ge Ge Ge Ge Ni Ni Ni Ni Ge Ge Ge Ge Ni Ni Ni Ni Ge Ge Ge Ge Ni Ni Ni Ni Ge Ge Ge Ge Ni Ni Ni Ni Ge Ge Ge Ge Ni Ni Ni Ni Ge Ge Ge Ge Ni Ni Ni Ni Ge Ge Ge Ge Ni Ni Ni Ni Ge Ge Ge Ge Ni Ni Ni Ni Ge Ge Ge Ge Ni Ni", "substrate_atoms": 108, "positions_from_the_learned_potential_A": [[-2.44, 5.12, 6.92], [-3.82, 6.23, 7.55], [-0.55, 0.21, 7.94], [-3.03, 3.74, 7.93], [-1.28, 5.65, 8.37], [-5.06, 2.85, 9.13], [-10.16, 6.98, 9.11], [-3.81, 1.58, 9.81], [-2.05, 7.57, 10.26], [-4.55, 4.05, 10.41], [-1.26, 2.12, 10.58], [-2.53, 4.95, 11.56], [-2.54, 0.97, 11.39], [-3.74, 6.19, 12.27], [-0.46, 0.23, 12.53], [-3.02, 3.72, 12.86], [-1.2, 5.69, 13.0], [-5.05, 2.98, 13.76], [-0.04, 6.95, 13.81], [-3.9, 1.71, 14.58], [-2.07, 7.7, 14.71], [-4.62, 4.23, 15.07], [-1.35, 2.27, 15.2], [-2.58, 4.98, 15.97], [-2.51, 1.0, 16.02], [-3.74, 6.24, 16.78], [-0.47, 0.25, 16.92], [-3.02, 3.72, 17.27], [-1.2, 5.69, 17.41], [-5.05, 2.98, 18.17], [-0.04, 6.95, 18.22], [-3.9, 1.71, 18.99], [-2.07, 7.7, 19.12], [-4.62, 4.23, 19.48], [-1.35, 2.27, 19.61], [-2.58, 4.98, 20.38], [-2.51, 1.0, 20.43], [-3.74, 6.24, 21.19], [-0.45, 0.24, 21.42], [-2.97, 3.73, 21.64], [-1.19, 5.73, 21.92], [-5.1, 2.98, 22.76], [-10.16, 6.94, 22.68], [-3.85, 1.75, 23.54], [-2.02, 7.89, 23.8], [-4.55, 4.25, 23.91], [-1.36, 2.5, 24.29], [-2.15, 4.99, 25.27], [-2.56, 1.2, 25.01], [-3.19, 6.58, 26.26], [-0.37, 0.18, 26.02], [-2.76, 3.94, 26.58], [-0.63, 5.56, 26.45], [-0.36, 7.18, 27.54], [-7.53, 5.12, 6.92], [-8.91, 6.23, 7.55], [-5.64, 0.21, 7.94], [-8.12, 3.74, 7.93], [-6.37, 5.65, 8.37], [-10.15, 2.85, 9.13], [-5.07, 6.98, 9.11], [-8.9, 1.58, 9.81], [-7.14, 7.57, 10.26], [-9.64, 4.05, 10.41], [-6.35, 2.12, 10.58], [-7.62, 4.95, 11.56], [-7.63, 0.97, 11.39], [-8.83, 6.19, 12.27], [-5.55, 0.23, 12.53], [-8.11, 3.72, 12.86], [-6.29, 5.69, 13.0], [-10.14, 2.98, 13.76], [-5.13, 6.95, 13.81], [-8.99, 1.71, 14.58], [-7.16, 7.7, 14.71], [-9.71, 4.23, 15.07], [-6.44, 2.27, 15.2], [-7.68, 4.98, 15.97], [-7.6, 1.0, 16.02], [-8.83, 6.24, 16.78], [-5.56, 0.25, 16.92], [-8.11, 3.72, 17.27], [-6.29, 5.69, 17.41], [-10.14, 2.98, 18.17], [-5.13, 6.95, 18.22], [-8.99, 1.71, 18.99], [-7.16, 7.7, 19.12], [-9.71, 4.23, 19.48], [-6.44, 2.27, 19.61], [-7.68, 4.98, 20.38], [-7.6, 1.0, 20.43], [-8.83, 6.24, 21.19], [-5.55, 0.21, 21.39], [-8.11, 3.74, 21.66], [-6.28, 5.68, 21.91], [-10.16, 3.05, 22.75], [-5.07, 6.9, 22.65], [-8.96, 1.83, 23.65], [-7.26, 7.76, 23.76], [-9.76, 4.35, 23.92], [-6.37, 2.28, 24.25], [-7.32, 4.95, 25.54], [-7.66, 1.08, 25.0], [-7.76, 6.36, 26.6], [-5.27, 0.09, 25.66], [-7.31, 3.76, 26.97], [-5.41, 5.42, 26.12], [-4.86, 6.94, 26.98], [-3.69, 3.78, 39.03], [-2.0, 7.76, 38.99], [-3.7, 1.46, 39.16], [-3.7, 6.1, 38.58], [-2.0, 4.05, 37.54], [-2.0, 0.81, 36.91], [-3.7, 2.45, 36.75], [-2.0, 6.4, 36.75], [-3.7, 0.21, 35.28], [-2.0, 4.14, 35.22], [-3.7, 5.83, 35.16], [-3.7, 2.57, 34.47], [-2.0, 0.47, 33.64], [-2.0, 5.17, 32.96], [-3.71, 6.84, 32.95], [-2.0, 2.84, 32.82], [-3.7, 4.59, 31.39], [-2.0, 0.6, 31.35], [-3.7, 2.25, 31.18], [-3.69, 6.93, 30.67], [-2.0, 4.92, 29.6], [-1.99, 1.58, 28.97], [-3.64, 3.26, 29.06], [-2.06, 7.24, 29.07], [-7.09, 3.78, 39.03], [-5.4, 7.76, 38.99], [-7.09, 1.46, 39.16], [-7.09, 6.1, 38.58], [-5.39, 4.05, 37.54], [-5.39, 0.81, 36.91], [-7.09, 2.45, 36.75], [-5.4, 6.4, 36.75], [-7.09, 0.21, 35.28], [-5.4, 4.14, 35.22], [-7.09, 5.83, 35.16], [-7.09, 2.57, 34.47], [-5.4, 0.48, 33.62], [-5.42, 5.16, 32.95], [-7.1, 6.85, 32.89], [-5.41, 2.83, 32.81], [-7.11, 4.59, 31.34], [-5.4, 0.6, 31.31], [-7.1, 2.26, 31.11], [-7.09, 6.94, 30.57], [-5.37, 4.86, 29.61], [-5.36, 1.63, 28.99], [-7.13, 3.26, 28.98], [-5.33, 7.24, 29.09], [-0.3, 3.78, 39.03], [-8.79, 7.76, 38.99], [-0.3, 1.46, 39.16], [-0.31, 6.1, 38.58], [-8.79, 4.05, 37.54], [-8.79, 0.81, 36.91], [-0.3, 2.45, 36.75], [-8.79, 6.4, 36.75], [-0.31, 0.21, 35.28], [-8.79, 4.14, 35.22], [-0.31, 5.83, 35.16], [-0.31, 2.57, 34.47], [-8.78, 0.48, 33.63], [-8.78, 5.17, 32.96], [-0.29, 6.85, 32.93], [-8.77, 2.84, 32.82], [-0.3, 4.62, 31.36], [-8.78, 0.59, 31.32], [-0.3, 2.25, 31.21], [-0.3, 6.97, 30.63], [-8.83, 4.89, 29.57], [-8.84, 1.58, 28.96], [-0.34, 3.23, 29.12], [-8.79, 7.2, 28.99]], "relaxed_positions_A": [[-2.44, 5.12, 6.92], [-3.82, 6.23, 7.55], [-0.55, 0.21, 7.94], [-3.03, 3.74, 7.93], [-1.28, 5.65, 8.37], [-5.06, 2.85, 9.13], [-10.16, 6.98, 9.11], [-3.81, 1.58, 9.81], [-2.05, 7.57, 10.26], [-4.55, 4.05, 10.41], [-1.26, 2.12, 10.58], [-2.53, 4.95, 11.56], [-2.54, 0.97, 11.39], [-3.74, 6.19, 12.27], [-0.46, 0.23, 12.53], [-3.02, 3.72, 12.86], [-1.2, 5.69, 13.0], [-5.05, 2.98, 13.76], [-0.04, 6.95, 13.81], [-3.9, 1.71, 14.58], [-2.07, 7.7, 14.71], [-4.62, 4.23, 15.07], [-1.35, 2.27, 15.2], [-2.58, 4.98, 15.97], [-2.51, 1.0, 16.02], [-3.74, 6.24, 16.78], [-0.47, 0.25, 16.92], [-3.02, 3.72, 17.27], [-1.2, 5.69, 17.41], [-5.05, 2.98, 18.17], [-0.04, 6.95, 18.22], [-3.9, 1.71, 18.99], [-2.07, 7.7, 19.12], [-4.62, 4.23, 19.48], [-1.35, 2.27, 19.61], [-2.58, 4.98, 20.38], [-2.51, 1.0, 20.43], [-3.74, 6.24, 21.19], [-0.46, 0.23, 21.36], [-2.98, 3.73, 21.65], [-1.2, 5.71, 21.89], [-5.06, 2.98, 22.69], [-10.17, 6.94, 22.65], [-3.83, 1.69, 23.42], [-2.03, 7.85, 23.75], [-4.51, 4.19, 23.9], [-1.37, 2.46, 24.21], [-2.21, 5.04, 25.14], [-2.56, 1.19, 24.92], [-3.25, 6.57, 26.18], [-0.38, 0.26, 25.98], [-2.75, 3.93, 26.42], [-0.67, 5.66, 26.32], [-0.39, 7.19, 27.45], [-7.53, 5.12, 6.92], [-8.91, 6.23, 7.55], [-5.64, 0.21, 7.94], [-8.12, 3.74, 7.93], [-6.37, 5.65, 8.37], [-10.15, 2.85, 9.13], [-5.07, 6.98, 9.11], [-8.9, 1.58, 9.81], [-7.14, 7.57, 10.26], [-9.64, 4.05, 10.41], [-6.35, 2.12, 10.58], [-7.62, 4.95, 11.56], [-7.63, 0.97, 11.39], [-8.83, 6.19, 12.27], [-5.55, 0.23, 12.53], [-8.11, 3.72, 12.86], [-6.29, 5.69, 13.0], [-10.14, 2.98, 13.76], [-5.13, 6.95, 13.81], [-8.99, 1.71, 14.58], [-7.16, 7.7, 14.71], [-9.71, 4.23, 15.07], [-6.44, 2.27, 15.2], [-7.68, 4.98, 15.97], [-7.6, 1.0, 16.02], [-8.83, 6.24, 16.78], [-5.56, 0.25, 16.92], [-8.11, 3.72, 17.27], [-6.29, 5.69, 17.41], [-10.14, 2.98, 18.17], [-5.13, 6.95, 18.22], [-8.99, 1.71, 18.99], [-7.16, 7.7, 19.12], [-9.71, 4.23, 19.48], [-6.44, 2.27, 19.61], [-7.68, 4.98, 20.38], [-7.6, 1.0, 20.43], [-8.83, 6.24, 21.19], [-5.56, 0.2, 21.36], [-8.12, 3.74, 21.66], [-6.28, 5.65, 21.87], [-10.13, 3.04, 22.69], [-5.1, 6.9, 22.63], [-8.96, 1.8, 23.57], [-7.24, 7.73, 23.62], [-9.77, 4.32, 23.9], [-6.35, 2.23, 24.16], [-7.33, 4.85, 25.37], [-7.62, 1.02, 24.9], [-7.9, 6.32, 26.24], [-5.33, 0.05, 25.6], [-7.39, 3.77, 26.89], [-5.46, 5.41, 26.08], [-4.91, 6.92, 26.94], [-3.7, 3.81, 38.98], [-2.01, 7.79, 38.93], [-3.71, 1.49, 39.11], [-3.71, 6.13, 38.53], [-2.01, 4.09, 37.48], [-2.01, 0.84, 36.85], [-3.7, 2.48, 36.7], [-2.01, 6.43, 36.69], [-3.71, 0.24, 35.22], [-2.01, 4.18, 35.16], [-3.71, 5.86, 35.11], [-3.71, 2.6, 34.41], [-2.01, 0.52, 33.6], [-2.01, 5.2, 32.92], [-3.72, 6.89, 32.88], [-2.02, 2.87, 32.76], [-3.7, 4.57, 31.33], [-2.0, 0.59, 31.32], [-3.7, 2.23, 31.12], [-3.68, 6.92, 30.59], [-2.02, 4.93, 29.48], [-2.02, 1.59, 28.9], [-3.67, 3.27, 29.03], [-2.01, 7.27, 29.05], [-7.1, 3.81, 38.98], [-5.41, 7.79, 38.93], [-7.1, 1.49, 39.11], [-7.1, 6.13, 38.53], [-5.4, 4.09, 37.48], [-5.4, 0.84, 36.85], [-7.1, 2.48, 36.7], [-5.41, 6.43, 36.69], [-7.1, 0.24, 35.22], [-5.4, 4.18, 35.16], [-7.1, 5.86, 35.11], [-7.1, 2.6, 34.41], [-5.41, 0.52, 33.58], [-5.42, 5.2, 32.89], [-7.11, 6.9, 32.81], [-5.42, 2.87, 32.73], [-7.12, 4.59, 31.26], [-5.42, 0.6, 31.27], [-7.12, 2.26, 31.04], [-7.12, 6.93, 30.47], [-5.38, 4.89, 29.53], [-5.39, 1.63, 28.93], [-7.13, 3.29, 28.92], [-5.33, 7.27, 29.06], [-0.31, 3.81, 38.98], [-8.8, 7.79, 38.93], [-0.31, 1.49, 39.11], [-0.32, 6.13, 38.53], [-8.79, 4.09, 37.48], [-8.8, 0.84, 36.85], [-0.31, 2.48, 36.7], [-8.8, 6.43, 36.69], [-0.31, 0.24, 35.22], [-8.8, 4.18, 35.16], [-0.32, 5.86, 35.11], [-0.31, 2.6, 34.41], [-8.79, 0.53, 33.59], [-8.79, 5.2, 32.9], [-0.3, 6.9, 32.89], [-8.78, 2.87, 32.75], [-0.32, 4.58, 31.32], [-8.78, 0.58, 31.28], [-0.31, 2.23, 31.15], [-0.32, 6.92, 30.59], [-8.86, 4.91, 29.46], [-8.85, 1.6, 28.89], [-0.37, 3.25, 29.08], [-8.87, 7.25, 28.99]], "largest_force_eV_per_A": 0.067}, "run_times": ["structure search with the learned potential PET-MAD and D3 (180 atoms): 904 s on 16 vCPUs (AMD EPYC).", "r²SCAN+rVV10 potentials and edges of a bulk crystal in our DFT code (12 atoms): 6 s on 16 vCPUs (AMD EPYC).", "HSE06 band edges of a bulk crystal in our DFT code (12 atoms): 11 s on 16 vCPUs (AMD EPYC).", "r²SCAN+rVV10 relaxation of a slab in our DFT code, 5 runs (72 to 180 atoms): 110 to 1,241 s each on 16 vCPUs (Intel Xeon).", "r²SCAN+rVV10 single point of a slab in our DFT code, 2 runs (180 atoms): 334 to 526 s each on 60 vCPUs (Intel Xeon).", "r²SCAN+rVV10 single point of a slab in our DFT code, 3 runs (72 to 108 atoms): 167 to 186 s each on 16 vCPUs (Intel Xeon)."]}